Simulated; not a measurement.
{"formula": "Ba(SH)2", "space_group": "Pnma", "property": "effective masses", "method": {"name": "r²SCAN without spin–orbit coupling or phonons, as the bare bands' conductivity masses, averaged over each edge's carriers at 300 K", "program": "The DFT code and BoltzTraP2 26.3.1", "known_error": "We have no test on bands as narrow as its holes', whose masses depend strongly on the functional, and whose real carriers often hop as small polarons, while in our tests the electrons' masses of 12 semiconductors were 8% off HSE06's."}, "notes": ["A carrier's mass is the harmonic mean over directions.", "The distance to the next band is the least at one k-point, among the states within 0.1 eV of the edge.", "Coordinates of k are in the reciprocal axes of the conventional cell.", "The remaining notes are on the crystal's structure and ground state.", "The gap in r²SCAN is typically 20 to 30% too narrow, by our tests."], "values": {"electron_mass_mₑ": 0.97, "electron_masses_by_direction_mₑ": {"along a": 0.68, "along c": 0.84, "along b": 2.2}, "electron_density_of_states_mass_mₑ": 1.7, "effective_density_of_conduction_states_at_300_K_per_cm3": 5.4e+19, "conduction_bottom_at": "near k = (0, 0.2, 0)", "distance_to_the_next_conduction_band_eV": 0.39, "hole_mass_mₑ": 3.3, "hole_masses_by_direction_mₑ": {"along b": 2.5, "along c": 3.8, "along a": 4.2}, "hole_density_of_states_mass_mₑ": 4.8, "effective_density_of_valence_states_at_300_K_per_cm3": 2.7e+20, "valence_top_at": "near k = (0, 0, 0.4)", "distance_to_the_next_valence_band_eV": 0.0}, "structure": {"cell": {"a": 11.85, "b": 5.177, "c": 7.687}, "sites": [["Ba", "4c", 0.1605, 0.25, 0.1078], ["H", "4c", 0.4116, 0.25, 0.1849], ["H", "4c", 0.4814, 0.25, 0.8801], ["S", "4c", 0.3703, 0.25, 0.8459], ["S", "4c", 0.3879, 0.25, 0.357]], "relaxed_in": "r²SCAN", "starting_structure": "a guess, made by putting other elements into another crystal's structure, and relaxing or resizing it with learned potentials"}, "ground_state": {"method": "r²SCAN", "program": "dft", "energy_above_hull_meV_per_atom": 14, "magnetic_order": "none"}, "notes_on_the_results": {"notes": ["The remaining notes are on the crystal's structure and ground state.", "The crystal lies 14 meV per atom above another structure of this formula, one from our own calculations in space group P2_1/c."]}, "run_times": {"this_property": ["r²SCAN single point with band energies, 6 runs (20 atoms, 24 k-points): from 9 s (bands at 30 k-points) to 40 s (bands at 320 k-points) on 16 vCPUs (Intel Xeon), summing to 2.2 min.", "r²SCAN single point with band energies (20 atoms, 24 k-points, bands at 2 k-points): 18 s on 4 vCPUs (Intel Xeon).", "BoltzTraP2, band interpolation and Boltzmann transport (20 atoms, 10 bands, 514 irreducible k-points): 18 s on 4 vCPUs (AMD EPYC).", "Together these used 38 vCPU-minutes."]}}